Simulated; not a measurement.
{"formula": "K2YNb6Cl18", "space_group": "R-3", "property": "effective masses", "method": {"name": "r²SCAN without spin–orbit coupling or phonons, as the bare bands' conductivity masses, averaged over each edge's carriers at 300 K", "program": "The DFT code and BoltzTraP2 26.3.1"}, "notes": ["A carrier's mass is the harmonic mean over directions.", "The distance to the next band is the least at one k-point, among the states within 0.1 eV of the edge.", "A density-of-states mass is that of one band with both spins which would hold as many carriers.", "The moments are held in their order, which a real crystal may have lost at 300 K. Another order, even of nearly the same energy, can halve or double a heavy mass.", "Values are capped at 50 mₑ. A heavier mass is only rough, and the interpolation's noise can make it far too light.", "Coordinates of k are in the reciprocal axes of the conventional cell.", "The remaining notes are on the crystal's structure and ground state.", "r²SCAN can choose the wrong magnetic order, or give one to a crystal that really has none."], "caution": "Some of these results are doubtful; see the notes after them.", "values": {"electron_mass_mₑ": 46, "electron_masses_by_direction_mₑ": {"in the ab plane": 33, "along c": "over 50"}, "electron_density_of_states_mass_mₑ": 15, "effective_density_of_conduction_states_at_300_K_per_cm3": 1.5e+21, "conduction_bottom_at": "zone-boundary point k = (0, 0, 1.5)", "distance_to_the_next_conduction_band_of_its_spin_eV": 0.0, "distance_to_the_conduction_bottom_of_the_other_spin_eV": 0.05, "hole_mass_mₑ": 38, "hole_masses_by_direction_mₑ": {"in the ab plane": 28, "along c": "over 50"}, "hole_density_of_states_mass_mₑ": 11, "effective_density_of_valence_states_at_300_K_per_cm3": 8.8e+20, "valence_top_at": "zone-boundary point k = (0, 0.5, 1)", "distance_to_the_next_valence_band_of_its_spin_eV": 0.81, "distance_to_the_valence_top_of_the_other_spin_eV": 0.84}, "structure": {"cell": {"a": 9.366, "c": 25.575}, "sites": [["K", "6c", 0, 0, 0.2794], ["Y", "3a", 0, 0, 0], ["Nb", "18f", 0.0413, 0.1992, 0.5444], ["Cl", "18f", 0.0324, 0.2475, 0.9405], ["Cl", "18f", 0.0477, 0.2302, 0.3898], ["Cl", "18f", 0.0525, 0.2444, 0.1676]], "relaxed_in": "r²SCAN", "starting_structure": "a guess, made by putting other elements into another crystal's structure, and relaxing or resizing it with learned potentials"}, "ground_state": {"method": "r²SCAN", "program": "dft", "energy_above_hull_meV_per_atom": 10, "magnetic_order": "ferromagnetic", "kind_of_order_is_decided_in_this_method": false}, "notes_on_the_results": {"notes": ["The conduction band comes within 0.02 eV of its bottom at Γ too.", "Electrons, whose edge lies at the zone-boundary point k = (0, 0, 1.5): 33.4 mₑ in the ab plane and 180 along c, with a harmonic mean of 45.9. Their band comes within 0.02 eV of that edge at Γ, where the gap counts as direct. Their density-of-states mass, that of one band with both spins which would hold as many carriers as all their valleys do, is 15.1 mₑ. Two bands of one spin meet at the edge, to within 5 meV. The other spin's edge lies about 0.05 eV higher.", "The valence band comes within 0.02 eV of its top at Γ too.", "Holes, whose edge lies at the zone-boundary point k = (0, 0.5, 1): 27.5 mₑ in the ab plane and 140 along c, with a harmonic mean of 37.6. Their band comes within 0.02 eV of that edge at Γ, where the gap counts as direct. Their density-of-states mass, that of one band with both spins which would hold as many carriers as all their valleys do, is 10.7 mₑ. At the edge's own wavevector, the next band of its spin lies 0.91 eV lower. Among the states within 0.1 eV of the edge, that vertical distance falls to about 0.81 eV. The other spin's edge lies about 0.84 eV lower.", "The gap of these bands, 0.36 eV, is well under HSE06's, 0.90, so their edges may be other states than the real ones, or have other shapes.", "The remaining notes are on the crystal's structure and ground state.", "In r²SCAN, a gap as narrow as this crystal's is often half the real one, or less."], "on_the_method": {"known_error": "We have no test on magnets or on bands as narrow as its electrons' and holes', whose masses depend strongly on the functional, and whose real carriers often hop as small polarons."}}, "run_times": {"this_property": ["r²SCAN single point with band energies, 6 runs (27 atoms, 4×4×4 k-mesh, spin-polarised): from 21 s (bands at 2 k-points) to 3.1 min (bands at 320 k-points) on 16 vCPUs (Intel Xeon), summing to 9.1 min.", "BoltzTraP2, band interpolation and Boltzmann transport (27 atoms, 16 bands, 108 irreducible k-points): 7 s on 4 vCPUs (AMD EPYC).", "Together these used 2.4 vCPU-hours."]}}